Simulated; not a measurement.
{"series": "Core-level shifts of Sb in α-Al₂O₃", "what_changes": "its site, its partner and the charge", "about": "These values are gathered from the members' own records, and the series may have further members that aren't given here. A pair of members is compared in the methods that have both. The methods disagree on it if two put it in opposite orders, each by more than any stated margin, and it's otherwise too close to tell if one is within that margin. Signs are counted likewise. A percentage is null where the mean size is within the margin. Agreement between methods doesn't show that they're right.", "quantities": [{"quantity": "its Sb 3d shift, against the line of Sb_Al(+2) in the same crystal, in eV", "methods_and_checks": ["Each is a ΔSCF shift in VASP, with a whole core hole, on r²SCAN's structure in a cell of 190 sites, and is positive for a higher binding energy. A small v is a vacancy. This method missed its lab check: r²SCAN's shifts of hosts' atoms were a mean 56% off those measured for the same bonds at surfaces, at interfaces and in films, mostly too large at charged defects and too small at neutral ones, and its shifts of guests were 89% off. That of Si–H in silicon had the wrong sign, and no metal's line was checked."], "members": [{"member": "Sb_Al(-2)", "note": "The Sb has 3 O at 2.10 Å.", "r²SCAN": -5.97, "HSE06": -5.95, "PBEsol": -5.61}, {"member": "Sb_Al(0)", "note": "The Sb has 6 O at 2.12 to 2.25 Å.", "r²SCAN": -2.85, "HSE06": -2.74, "PBEsol": -2.66}], "agreement": {"margin": 0.1, "all methods": {"on_each_member's_sign": {"agree": 2, "disagree": 0}, "on_each_pair's_order": {"agree": 1, "disagree": 0}}, "HSE06 against r²SCAN": {"on_each_member's_sign": {"agree": 2, "disagree": 0}, "on_each_pair's_order": {"agree": 1, "disagree": 0}, "mean_difference": 0.065, "mean_absolute_difference_as_percent_of_the_mean_size": 1.5, "mean_absolute_difference_in_changes_between_members_as_percent_of_their_mean_size": 2.9}, "PBEsol against r²SCAN": {"on_each_member's_sign": {"agree": 2, "disagree": 0}, "on_each_pair's_order": {"agree": 1, "disagree": 0}, "mean_difference": 0.275, "mean_absolute_difference_as_percent_of_the_mean_size": 6.2, "mean_absolute_difference_in_changes_between_members_as_percent_of_their_mean_size": 5.4}}}]}